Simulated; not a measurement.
{"series": "Solutes at the B step (close-packed, with a triangular microfacet) on fcc Co(111)", "what_changes": "the guest", "about": "These values are gathered from the members' own records, and the series may have further members that aren't given here. A pair of members is compared in the methods that have both. The methods disagree on it if two put it in opposite orders, each by more than any stated margin, and it's otherwise too close to tell if one is within that margin. Signs are counted likewise. A percentage is null where the mean size is within the margin. Agreement between methods doesn't show that they're right.", "quantities": [{"quantity": "the binding to the step, in eV", "methods_and_checks": ["Single points in VASP on PBEsol's structures, each stretched to the method's own bulk lattice, at 0 K and with no reconstruction. The method missed our check of whether guests gather at steps: r²SCAN+rVV10 matched 27 of 29 observations on our usual k-mesh, but so does always guessing steps. The cell's size is the largest numerical error that we found. In PBEsol tests of guests on Cu, Mo and Ru, terraces about 1.5 times as wide moved the binding by 0.01 to 0.12 eV, which is 5 to 40% of those over 0.1 eV. For cobalt, r²SCAN+rVV10 may be unreliable. Unlike PBEsol, RPBE and the LDA, it puts the fcc crystal below the hcp one in our runs, and its energies of steps on fcc Co(100) are 53 to 71% above PBEsol's."], "members": [{"member": "Ag", "r²SCAN+rVV10": 0.49, "PBEsol": 0.5, "RPBE": 0.28}, {"member": "Al", "r²SCAN+rVV10": 0.17, "PBEsol": 0.09, "RPBE": 0.05}, {"member": "Cu", "r²SCAN+rVV10": 0.34, "PBEsol": 0.24, "RPBE": 0.25}, {"member": "In", "r²SCAN+rVV10": 0.38, "PBEsol": 0.34, "RPBE": 0.33}, {"member": "Si", "r²SCAN+rVV10": 0.23, "PBEsol": 0.1, "RPBE": 0.11}, {"member": "Sn", "r²SCAN+rVV10": 0.45, "PBEsol": 0.39, "RPBE": 0.38}], "agreement": {"margin": 0.05, "all methods": {"on_each_member's_sign": {"agree": 5, "disagree": 0, "too_close_to_tell": 1}, "on_each_pair's_order": {"agree": 9, "disagree": 1, "too_close_to_tell": 5}}, "PBEsol against r²SCAN+rVV10": {"on_each_member's_sign": {"agree": 6, "disagree": 0}, "on_each_pair's_order": {"agree": 11, "disagree": 0, "too_close_to_tell": 4}, "mean_difference": -0.0667, "mean_absolute_difference_as_percent_of_the_mean_size": 20.4, "mean_absolute_difference_in_changes_between_members_as_percent_of_their_mean_size": 39.1}, "RPBE against r²SCAN+rVV10": {"on_each_member's_sign": {"agree": 5, "disagree": 0, "too_close_to_tell": 1}, "on_each_pair's_order": {"agree": 10, "disagree": 0, "too_close_to_tell": 5}, "mean_difference": -0.11, "mean_absolute_difference_as_percent_of_the_mean_size": 32.0, "mean_absolute_difference_in_changes_between_members_as_percent_of_their_mean_size": 42.6}}}, {"quantity": "the energy in the edge, relative to that in the terrace, in eV", "methods_and_checks": ["Single points in VASP on PBEsol's structures, each stretched to the method's own bulk lattice, at 0 K and with no reconstruction. The method missed our check of whether guests gather at steps: r²SCAN+rVV10 matched 27 of 29 observations on our usual k-mesh, but so does always guessing steps. The cell's size is the largest numerical error that we found. In PBEsol tests of guests on Cu, Mo and Ru, terraces about 1.5 times as wide moved the binding by 0.01 to 0.12 eV, which is 5 to 40% of those over 0.1 eV. For cobalt, r²SCAN+rVV10 may be unreliable. Unlike PBEsol, RPBE and the LDA, it puts the fcc crystal below the hcp one in our runs, and its energies of steps on fcc Co(100) are 53 to 71% above PBEsol's."], "members": [{"member": "Ag", "r²SCAN+rVV10": -0.63, "PBEsol": -0.52, "RPBE": -0.54}, {"member": "Al", "r²SCAN+rVV10": -0.17, "PBEsol": -0.09, "RPBE": -0.05}, {"member": "Cu", "r²SCAN+rVV10": -0.34, "PBEsol": -0.24, "RPBE": -0.25}, {"member": "In", "r²SCAN+rVV10": -0.38, "PBEsol": -0.34, "RPBE": -0.33}, {"member": "Si", "r²SCAN+rVV10": -0.23, "PBEsol": -0.1, "RPBE": -0.11}, {"member": "Sn", "r²SCAN+rVV10": -0.45, "PBEsol": -0.39, "RPBE": -0.38}], "agreement": {"margin": 0.05, "all methods": {"on_each_member's_sign": {"agree": 5, "disagree": 0, "too_close_to_tell": 1}, "on_each_pair's_order": {"agree": 12, "disagree": 0, "too_close_to_tell": 3}}, "PBEsol against r²SCAN+rVV10": {"on_each_member's_sign": {"agree": 6, "disagree": 0}, "on_each_pair's_order": {"agree": 12, "disagree": 0, "too_close_to_tell": 3}, "mean_difference": 0.0867, "mean_absolute_difference_as_percent_of_the_mean_size": 23.6, "mean_absolute_difference_in_changes_between_members_as_percent_of_their_mean_size": 20.7}, "RPBE against r²SCAN+rVV10": {"on_each_member's_sign": {"agree": 5, "disagree": 0, "too_close_to_tell": 1}, "on_each_pair's_order": {"agree": 13, "disagree": 0, "too_close_to_tell": 2}, "mean_difference": 0.09, "mean_absolute_difference_as_percent_of_the_mean_size": 24.5, "mean_absolute_difference_in_changes_between_members_as_percent_of_their_mean_size": 16.7}}}, {"quantity": "the energy in the foot, relative to that in the terrace, in eV", "methods_and_checks": ["Single points in VASP on PBEsol's structures, each stretched to the method's own bulk lattice, at 0 K and with no reconstruction. The method missed our check of whether guests gather at steps: r²SCAN+rVV10 matched 27 of 29 observations on our usual k-mesh, but so does always guessing steps. The cell's size is the largest numerical error that we found. In PBEsol tests of guests on Cu, Mo and Ru, terraces about 1.5 times as wide moved the binding by 0.01 to 0.12 eV, which is 5 to 40% of those over 0.1 eV. For cobalt, r²SCAN+rVV10 may be unreliable. Unlike PBEsol, RPBE and the LDA, it puts the fcc crystal below the hcp one in our runs, and its energies of steps on fcc Co(100) are 53 to 71% above PBEsol's."], "members": [{"member": "Ag", "r²SCAN+rVV10": 0.78, "PBEsol": 0.81, "RPBE": 0.8}, {"member": "Al", "r²SCAN+rVV10": 0.49, "PBEsol": 0.47, "RPBE": 0.34}, {"member": "Cu", "r²SCAN+rVV10": 0.2, "PBEsol": 0.25, "RPBE": 0.23}, {"member": "In", "r²SCAN+rVV10": 1.53, "PBEsol": 1.44, "RPBE": 1.35}, {"member": "Si", "r²SCAN+rVV10": 0.5, "PBEsol": 0.45, "RPBE": 0.39}, {"member": "Sn", "r²SCAN+rVV10": 1.6, "PBEsol": 1.45, "RPBE": 1.34}], "agreement": {"margin": 0.05, "all methods": {"on_each_member's_sign": {"agree": 6, "disagree": 0}, "on_each_pair's_order": {"agree": 13, "disagree": 0, "too_close_to_tell": 2}}, "PBEsol against r²SCAN+rVV10": {"on_each_member's_sign": {"agree": 6, "disagree": 0}, "on_each_pair's_order": {"agree": 13, "disagree": 0, "too_close_to_tell": 2}, "mean_difference": -0.0383, "mean_absolute_difference_as_percent_of_the_mean_size": 7.6, "mean_absolute_difference_in_changes_between_members_as_percent_of_their_mean_size": 13.4}, "RPBE against r²SCAN+rVV10": {"on_each_member's_sign": {"agree": 6, "disagree": 0}, "on_each_pair's_order": {"agree": 13, "disagree": 0, "too_close_to_tell": 2}, "mean_difference": -0.108, "mean_absolute_difference_as_percent_of_the_mean_size": 14.7, "mean_absolute_difference_in_changes_between_members_as_percent_of_their_mean_size": 20.1}}}, {"quantity": "the energy added against the step, relative to that in the terrace, in eV", "methods_and_checks": ["Single points in VASP on PBEsol's structures, each stretched to the method's own bulk lattice, at 0 K and with no reconstruction. The method missed our check of whether guests gather at steps: r²SCAN+rVV10 matched 27 of 29 observations on our usual k-mesh, but so does always guessing steps. The cell's size is the largest numerical error that we found. In PBEsol tests of guests on Cu, Mo and Ru, terraces about 1.5 times as wide moved the binding by 0.01 to 0.12 eV, which is 5 to 40% of those over 0.1 eV. For cobalt, r²SCAN+rVV10 may be unreliable. Unlike PBEsol, RPBE and the LDA, it puts the fcc crystal below the hcp one in our runs, and its energies of steps on fcc Co(100) are 53 to 71% above PBEsol's."], "members": [{"member": "Ag", "r²SCAN+rVV10": -0.56, "PBEsol": -0.49, "RPBE": -0.6}, {"member": "Al", "r²SCAN+rVV10": 0.23, "PBEsol": 0.38, "RPBE": 0.42}, {"member": "Cu", "r²SCAN+rVV10": 0.0, "PBEsol": 0.04, "RPBE": -0.04}, {"member": "In", "r²SCAN+rVV10": -0.17, "PBEsol": -0.13, "RPBE": -0.16}, {"member": "Si", "r²SCAN+rVV10": 0.28, "PBEsol": 0.49, "RPBE": 0.42}, {"member": "Sn", "r²SCAN+rVV10": -0.06, "PBEsol": -0.04, "RPBE": -0.06}], "agreement": {"margin": 0.05, "all methods": {"on_each_member's_sign": {"agree": 4, "disagree": 0, "too_close_to_tell": 2}, "on_each_pair's_order": {"agree": 13, "disagree": 0, "too_close_to_tell": 2}}, "PBEsol against r²SCAN+rVV10": {"on_each_member's_sign": {"agree": 4, "disagree": 0, "too_close_to_tell": 2}, "on_each_pair's_order": {"agree": 14, "disagree": 0, "too_close_to_tell": 1}, "mean_difference": 0.0883, "mean_absolute_difference_as_percent_of_the_mean_size": 40.8, "mean_absolute_difference_in_changes_between_members_as_percent_of_their_mean_size": 24.0}, "RPBE against r²SCAN+rVV10": {"on_each_member's_sign": {"agree": 5, "disagree": 0, "too_close_to_tell": 1}, "on_each_pair's_order": {"agree": 13, "disagree": 0, "too_close_to_tell": 2}, "mean_difference": 0.0433, "mean_absolute_difference_as_percent_of_the_mean_size": 32.3, "mean_absolute_difference_in_changes_between_members_as_percent_of_their_mean_size": 31.1}}}, {"quantity": "the energy added on the terrace, relative to that in the terrace, in eV", "methods_and_checks": ["Single points in VASP on PBEsol's structures, each stretched to the method's own bulk lattice, at 0 K and with no reconstruction. The method missed our check of whether guests gather at steps: r²SCAN+rVV10 matched 27 of 29 observations on our usual k-mesh, but so does always guessing steps. The cell's size is the largest numerical error that we found. In PBEsol tests of guests on Cu, Mo and Ru, terraces about 1.5 times as wide moved the binding by 0.01 to 0.12 eV, which is 5 to 40% of those over 0.1 eV. For cobalt, r²SCAN+rVV10 may be unreliable. Unlike PBEsol, RPBE and the LDA, it puts the fcc crystal below the hcp one in our runs, and its energies of steps on fcc Co(100) are 53 to 71% above PBEsol's."], "members": [{"member": "Ag", "r²SCAN+rVV10": -0.14, "PBEsol": -0.02, "RPBE": -0.32}, {"member": "Al", "r²SCAN+rVV10": 1.01, "PBEsol": 1.17, "RPBE": 1.08}, {"member": "Cu", "r²SCAN+rVV10": 0.53, "PBEsol": 0.62, "RPBE": 0.37}, {"member": "In", "r²SCAN+rVV10": 0.32, "PBEsol": 0.38, "RPBE": 0.13}, {"member": "Si", "r²SCAN+rVV10": 1.33, "PBEsol": 1.43, "RPBE": 1.21}, {"member": "Sn", "r²SCAN+rVV10": 0.49, "PBEsol": 0.6, "RPBE": 0.4}], "agreement": {"margin": 0.05, "all methods": {"on_each_member's_sign": {"agree": 5, "disagree": 0, "too_close_to_tell": 1}, "on_each_pair's_order": {"agree": 14, "disagree": 0, "too_close_to_tell": 1}}, "PBEsol against r²SCAN+rVV10": {"on_each_member's_sign": {"agree": 5, "disagree": 0, "too_close_to_tell": 1}, "on_each_pair's_order": {"agree": 14, "disagree": 0, "too_close_to_tell": 1}, "mean_difference": 0.107, "mean_absolute_difference_as_percent_of_the_mean_size": 16.8, "mean_absolute_difference_in_changes_between_members_as_percent_of_their_mean_size": 6.3}, "RPBE against r²SCAN+rVV10": {"on_each_member's_sign": {"agree": 6, "disagree": 0}, "on_each_pair's_order": {"agree": 14, "disagree": 0, "too_close_to_tell": 1}, "mean_difference": -0.112, "mean_absolute_difference_as_percent_of_the_mean_size": 21.2, "mean_absolute_difference_in_changes_between_members_as_percent_of_their_mean_size": 17.0}}}]}